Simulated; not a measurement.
{"material": "P6₃/mmc SrAgP(0001) on P6₃22 BaAl₂O₄(0001)", "family": "junctions of semiconductors and insulators", "design": {"substrate": "BaAl2O4", "film": "SrAgP", "fit": 1}, "method": "One abrupt interface between two stoichiometric slabs in vacuum, at 0 K, with the film strained to the substrate. Indices are on the axes of each space group's standard setting. Each crystal was relaxed beforehand in r²SCAN+rVV10 in VASP. The learned potential PET-MAD ranked its faces and endings, and with D3 chose the arrangement, and but for magnetic metals and some other magnets set the film's thinning and inner displacements and each slab's far face, which DFT holds as they are. r²SCAN+rVV10 in our DFT code (PAW, 480 eV, dipole correction) relaxed up to 6 Å on each side of the interface, and the same atoms of each slab alone, for up to three pairs of endings. The values are those of the pair with the highest work of separation less the cost of its two cuts, which is the potential's less what the bare slabs gain in DFT. Band edges are those of the unstrained bulk crystals in HSE06, plus any spin–orbit shift from r²SCAN in VASP, lined up by the atoms' potentials in each slab's middle, and followed to the interface along any field there.", "check_against_measurements": {"summary": "The valence offsets were compared with published measurements on 103 pairs, whatever face was measured, and the conduction offsets on 40, many of them derived from measured gaps. They were 0.91 and 0.93 eV off (root mean square). Half of the valence offsets were within 0.38 eV, but 19 missed by over 1 eV, and the worst by 3.9 eV. Sorted afterwards, those with a face that is said to be made neutral by a partly filled plane, or with a warning of a field, did no better than predicting no change, and those with a gap of over 6 eV were about 1.2 eV off. The work and the dipole are unchecked. About a fifth of the library was added after this comparison: most of its magnets, ordered alloys and semimetals, every crystal of over 24 atoms, and those with Pr, Nd or a noble gas.", "properties": {"valence offset": {"bar": "missed, with a mean error in a change of 0.92 eV, against a bar of 0.35 and 1.76 for predicting no change", "least_change_taken_as_resolved": "0.95 eV"}, "conduction offset": {"bar": "missed, with a mean error in a change of 0.70 eV, against a bar of 0.35 and 1.42 for predicting no change", "least_change_taken_as_resolved": "0.95 eV"}}}, "warnings": ["Nothing tests how far the two crystals would react in time, or whether this interface could be grown. Other faces, endings or oxygen contents can give very different values."], "caution": "Some of these results are doubtful; see the notes after them.", "substrate": {"formula": "BaAl2O4", "space_group": "P6_322", "lattice_lengths_A": [5.183, 5.183, 8.867], "face": "(0001)", "cells_in_the_ending": 1, "outer_planes_before_relaxing": "Al, O₃ at 0.5 Å, Al at 1.0 Å, BaO at 2.7 Å", "on_the_relaxed_bare_face": "each element's outermost atom lies at a depth of 0.0 Å for Al, 0.2 Å for O and 2.4 Å for Ba", "hse06_gap_eV": 5.63, "r2scan_rvv10_gap_without_spin_orbit_coupling_eV": 4.43, "spin_orbit_coupling_included": true, "bare_ionisation_energy_eV": 7.17, "bare_electron_affinity_eV": 1.54}, "film": {"formula": "SrAgP", "space_group": "P6_3/mmc", "lattice_lengths_A": [4.394, 4.394, 8.251], "face": "(0001)", "cells_in_the_ending": 2, "outer_planes_before_relaxing": "Sr, Ag₂P₂ at 2.1 Å", "on_the_relaxed_bare_face": "each element's outermost atom lies at a depth of 0.0 Å for Sr, 1.4 Å for Ag and 1.4 Å for P", "note": "The lattice lengths are the unstrained crystal's, and the bare levels the strained film's.", "hse06_gap_eV": 0.94, "r2scan_rvv10_gap_without_spin_orbit_coupling_eV": 0.6, "spin_orbit_coupling_included": true, "bare_ionisation_energy_eV": 1.3, "bare_electron_affinity_eV": 0.36}, "fit": "4 cells of SrAgP(0001) on 3 of BaAl₂O₄(0001), with [2-1-10] along [1-100], in 69.8 Å² and 177 atoms; the film is strained by +2.2% and +2.2% in the plane and −1.7% along its normal", "values": {"valence_offset_eV": 4.27, "conduction_offset_eV": -0.42, "work_of_separation_J_per_m2": 1.57, "shortest_distance_across_A": 2.33, "interface_dipole_eV": -1.6, "alignment": "straddling (type I), with the lower conduction edge in SrAgP and the higher valence edge in SrAgP"}, "standard_errors": {}, "definitions": {"valence_offset_eV": "The film's valence edge less the substrate's.", "conduction_offset_eV": "The film's conduction edge less the substrate's.", "work_of_separation_J_per_m2": "The energy to part the interface into two relaxed slabs, with the film still strained.", "shortest_distance_across_A": "The shortest distance between an atom of the substrate and one of the film.", "interface_dipole_eV": "How far joining raises the film's levels against the substrate's, from where a common vacuum level puts them."}, "search": ["the learned potential PET-MAD, with D3's dispersion, relaxed 64 placings of 4 pairs of endings, and has a work of separation of 1.63 J/m² for this one", "BaAl₂O₄ ends, before relaxing and in one cell of its face, in Al, O₃ at 0.5 Å, Al at 1.0 Å, BaO at 2.7 Å", "SrAgP(0001) is made neutral by a partly filled outer plane, and ends, before relaxing and in 2 cells of its face, in Sr, Ag₂P₂ at 2.1 Å"], "other_endings": ["in the same DFT with SrAgP ending in AgP, Sr₂ at 2.1 Å, which ranks 0.59 J/m² behind: valence offset +4.17 eV, conduction offset −0.53 eV, dipole +1.48 eV and work of separation 1.09 J/m², with a bare ionisation energy of 4.49 eV for SrAgP and P–Al nearest across (its joined cell's furthest atom, of Sr, moved 2.43 Å; less sure, for a rearranged joined cell and the start of a reaction or of mixing)", "in the same DFT with BaAl₂O₄ ending in BaO, Al at 1.7 Å, O₃ at 2.2 Å, Al at 2.7 Å, which ranks 0.73 J/m² behind: valence offset +4.96 eV, conduction offset +0.27 eV, dipole +0.28 eV and work of separation 0.82 J/m², with a bare ionisation energy of 5.99 eV for BaAl₂O₄ and Sr–O nearest across (its joined cell's furthest atom, of O, moved 0.64 Å; less sure, for charge in r²SCAN's own bands and states deep in a bare slab's gap)"], "bonding": "shortest distance across 2.33 Å (Sr–O, the film's atom first); contacts within 1.17 times their covalent radii and 0.7 Å of both atoms' shortest: Sr–O 8.6 per nm² at 2.33–2.45 Å, P–Al 4.3 per nm² at 2.57–2.58 Å", "structure": {"cell_A": [[0.0, 8.978, 0.0], [-7.775, -4.489, 0.0], [0.0, 0.0, 60.48]], "symbols": "Ba O Al O O O Al Ba O Al O O O Al Ba O Al O O O Al Ba O Al O O O Al Ba O Al O O O Al Ba O Al O O O Al Ba O Al O O O Al Ba O Al O O O Al Ba O Al O O O Al Ba O Al O O O Al Ba O Al O O O Al Ba O Al O O O Al Ba O Al O O O Al Ba O Al O O O Al Ba O Al O O O Al Sr Ag P Ag P Sr Sr Ag P Ag P Sr Sr Ag P Ag P Sr Sr Ag P Ag P Sr Sr Ag P Ag P Sr Sr Ag P Ag P Sr Sr Ag P Ag P Sr Sr Ag P Ag P Sr Sr Ag P Ag P Sr Sr Ag P Ag P Sr Sr Ag P Ag P Sr Sr Ag P Ag P Sr", "substrate_atoms": 105, "positions_from_the_learned_potential_A": [[-5.19, -0.0, 7.91], [-2.58, 1.5, 7.65], [-2.59, 1.5, 9.38], [-6.87, 2.91, 9.97], [-4.27, 1.58, 9.96], [-4.42, 4.5, 9.97], [-5.18, 2.99, 10.44], [-5.18, 0.0, 12.18], [-5.18, 2.99, 12.18], [-5.18, 2.99, 13.92], [-5.95, 4.49, 14.4], [-6.09, 1.58, 14.4], [-3.5, 2.91, 14.4], [-2.59, 1.5, 14.88], [-5.18, -0.0, 16.62], [-2.59, 1.5, 16.62], [-2.59, 1.5, 18.36], [-6.86, 2.91, 18.84], [-4.27, 1.58, 18.84], [-4.41, 4.49, 18.84], [-5.18, 2.99, 19.31], [-5.18, -0.0, 21.05], [-5.18, 2.99, 21.05], [-5.18, 2.99, 22.79], [-5.95, 4.49, 23.27], [-6.09, 1.58, 23.27], [-3.5, 2.91, 23.27], [-2.59, 1.51, 23.76], [-5.18, -0.0, 25.38], [-2.71, 1.72, 25.5], [-2.62, 1.54, 27.24], [-6.8, 2.83, 27.34], [-4.25, 1.71, 27.88], [-4.59, 4.46, 27.91], [-5.42, 2.98, 28.34], [-0.0, -0.0, 7.91], [-5.18, 5.98, 7.65], [-5.18, -2.99, 9.38], [-1.69, 2.91, 9.97], [-6.86, -2.91, 9.96], [-7.01, 0.01, 9.97], [-0.0, 2.99, 10.44], [-0.0, 0.0, 12.18], [-7.77, -1.5, 12.18], [-7.78, -1.5, 13.92], [-0.77, 4.49, 14.4], [-0.91, 1.58, 14.4], [-6.09, -1.58, 14.4], [-5.18, -2.99, 14.88], [0.0, 0.0, 16.62], [-5.18, -2.99, 16.62], [-5.18, -2.99, 18.36], [-1.68, 2.91, 18.84], [-6.86, -2.91, 18.84], [-7.01, -0.0, 18.84], [-7.78, -1.5, 19.31], [0.0, 0.0, 21.05], [-7.78, -1.5, 21.05], [-7.78, -1.5, 22.79], [-0.77, 4.49, 23.27], [-0.91, 1.58, 23.27], [-6.09, -1.58, 23.27], [-5.17, 5.98, 23.76], [-0.01, 8.97, 25.51], [-4.92, 6.0, 25.5], [-5.12, 5.98, 27.24], [-1.58, 2.74, 27.94], [-6.83, -2.84, 27.36], [-7.15, -0.07, 27.88], [-7.65, -1.72, 28.35], [-2.6, 4.49, 7.91], [-7.77, 1.5, 7.65], [-0.0, 5.99, 9.38], [-4.28, -1.58, 9.97], [-1.68, 6.07, 9.96], [-1.82, 0.01, 9.97], [-2.59, -1.5, 10.44], [-2.59, 4.49, 12.18], [-2.59, 7.48, 12.18], [-2.59, 7.48, 13.92], [-3.36, -0.0, 14.4], [-3.5, 6.07, 14.4], [-0.91, 7.4, 14.4], [-0.0, 5.99, 14.88], [-2.59, 4.49, 16.62], [-0.0, 5.99, 16.62], [-0.0, 5.99, 18.36], [-4.27, -1.58, 18.84], [-1.68, 6.07, 18.84], [-1.82, -0.0, 18.84], [-2.59, 7.48, 19.31], [-2.59, 4.49, 21.05], [-2.59, 7.48, 21.05], [-2.59, 7.48, 22.79], [-3.36, -0.0, 23.27], [-3.5, 6.07, 23.27], [-0.91, 7.4, 23.27], [-0.01, 5.98, 23.76], [-2.6, 4.49, 25.29], [-0.14, 5.75, 25.5], [-0.03, 5.92, 27.24], [-4.14, -1.69, 27.91], [-1.59, 6.23, 27.95], [-1.92, -0.03, 27.35], [-2.47, -1.29, 28.36], [-1.39, 2.25, 52.83], [-6.32, 2.24, 51.41], [-0.01, -0.0, 51.35], [-2.7, 4.49, 51.12], [-3.84, 6.73, 51.01], [-1.27, 2.24, 49.14], [-5.24, 4.49, 49.23], [-0.0, 8.98, 47.16], [-6.48, 2.24, 47.16], [-3.89, 6.73, 47.16], [-2.59, 4.49, 47.16], [-1.3, 2.24, 45.14], [-5.19, 4.49, 45.14], [-6.48, 2.24, 43.11], [-0.0, 8.98, 43.11], [-2.59, 4.49, 43.11], [-3.89, 6.73, 43.11], [-1.3, 2.24, 41.08], [-5.19, 4.49, 41.08], [-0.0, 8.98, 39.05], [-6.48, 2.24, 39.05], [-3.89, 6.73, 39.05], [-2.59, 4.49, 39.05], [-1.3, 2.24, 37.03], [-5.19, 4.49, 37.03], [-6.48, 2.24, 35.0], [-0.0, 8.98, 35.0], [-2.59, 4.49, 35.0], [-3.89, 6.73, 35.0], [-1.18, 2.15, 32.94], [-5.32, 4.43, 32.94], [-0.0, 8.97, 30.58], [-6.28, 2.4, 30.73], [-4.02, 6.6, 31.1], [-2.6, 4.49, 31.9], [-2.59, 4.48, 29.09], [-1.39, 6.74, 52.83], [-6.32, -2.25, 51.41], [-0.01, 4.49, 51.35], [-2.7, -0.0, 51.12], [-3.84, 2.25, 51.01], [-1.27, 6.73, 49.14], [-5.24, -0.0, 49.23], [-0.0, 4.49, 47.16], [-6.48, -2.25, 47.16], [-3.89, 2.24, 47.16], [-2.59, -0.0, 47.16], [-1.3, 6.73, 45.14], [-5.19, -0.0, 45.14], [-6.48, -2.25, 43.11], [-0.0, 4.49, 43.11], [-2.59, -0.0, 43.11], [-3.89, 2.24, 43.11], [-1.3, 6.73, 41.08], [-5.19, -0.0, 41.08], [-0.0, 4.49, 39.05], [-6.48, -2.25, 39.05], [-3.89, 2.24, 39.05], [-2.59, -0.0, 39.05], [-1.3, 6.73, 37.03], [-5.19, -0.0, 37.03], [-6.48, -2.25, 35.0], [-0.0, 4.49, 35.0], [-2.59, -0.0, 35.0], [-3.89, 2.24, 35.0], [-1.28, 6.88, 32.95], [-5.19, -0.0, 33.02], [-0.05, 4.67, 31.1], [-6.72, -2.15, 30.74], [-3.72, 2.2, 31.1], [-2.55, -0.25, 30.74], [-5.18, -0.01, 29.31]], "relaxed_positions_A": [[-5.19, -0.0, 7.91], [-2.58, 1.5, 7.65], [-2.59, 1.5, 9.38], [-6.87, 2.91, 9.97], [-4.27, 1.58, 9.96], [-4.42, 4.5, 9.97], [-5.18, 2.99, 10.44], [-5.18, 0.0, 12.18], [-5.18, 2.99, 12.18], [-5.18, 2.99, 13.92], [-5.95, 4.49, 14.4], [-6.09, 1.58, 14.4], [-3.5, 2.91, 14.4], [-2.59, 1.5, 14.88], [-5.18, 0.0, 16.62], [-2.59, 1.5, 16.62], [-2.59, 1.5, 18.36], [-6.86, 2.91, 18.84], [-4.27, 1.58, 18.84], [-4.41, 4.49, 18.84], [-5.18, 2.99, 19.31], [-5.18, 0.0, 21.05], [-5.18, 2.99, 21.05], [-5.18, 2.99, 22.79], [-5.95, 4.49, 23.27], [-6.09, 1.58, 23.27], [-3.5, 2.91, 23.27], [-2.59, 1.51, 23.77], [-5.18, -0.0, 25.46], [-2.71, 1.73, 25.5], [-2.62, 1.54, 27.24], [-6.79, 2.84, 27.33], [-4.26, 1.71, 27.86], [-4.59, 4.46, 27.92], [-5.43, 2.98, 28.35], [-0.0, -0.0, 7.91], [-5.18, 5.98, 7.65], [-5.18, -2.99, 9.38], [-1.69, 2.91, 9.97], [-6.86, -2.91, 9.96], [-7.01, 0.01, 9.97], [-0.0, 2.99, 10.44], [-0.0, 0.0, 12.18], [-7.77, -1.5, 12.18], [-7.78, -1.5, 13.92], [-0.77, 4.49, 14.4], [-0.91, 1.58, 14.4], [-6.09, -1.58, 14.4], [-5.18, -2.99, 14.88], [0.0, 0.0, 16.62], [-5.18, -2.99, 16.62], [-5.18, -2.99, 18.36], [-1.68, 2.91, 18.84], [-6.86, -2.91, 18.84], [-7.01, 0.0, 18.84], [-7.78, -1.5, 19.31], [0.0, 0.0, 21.05], [-7.78, -1.5, 21.05], [-7.78, -1.5, 22.79], [-0.77, 4.49, 23.27], [-0.91, 1.58, 23.27], [-6.09, -1.58, 23.27], [-5.17, 5.98, 23.77], [-0.0, 8.98, 25.53], [-4.92, 5.97, 25.5], [-5.13, 5.98, 27.24], [-1.57, 2.77, 27.92], [-6.84, -2.82, 27.34], [-7.12, -0.07, 27.85], [-7.64, -1.71, 28.35], [-2.6, 4.49, 7.91], [-7.77, 1.5, 7.65], [0.0, 5.99, 9.38], [-4.28, -1.58, 9.97], [-1.68, 6.07, 9.96], [-1.82, 0.01, 9.97], [-2.59, -1.5, 10.44], [-2.59, 4.49, 12.18], [-2.59, 7.48, 12.18], [-2.59, 7.48, 13.92], [-3.36, 0.0, 14.4], [-3.5, 6.07, 14.4], [-0.91, 7.4, 14.4], [0.0, 5.99, 14.88], [-2.59, 4.49, 16.62], [0.0, 5.99, 16.62], [0.0, 5.99, 18.36], [-4.27, -1.58, 18.84], [-1.68, 6.07, 18.84], [-1.82, 0.0, 18.84], [-2.59, 7.48, 19.31], [-2.59, 4.49, 21.05], [-2.59, 7.48, 21.05], [-2.59, 7.48, 22.79], [-3.36, 0.0, 23.27], [-3.5, 6.07, 23.27], [-0.91, 7.4, 23.27], [-0.01, 5.98, 23.77], [-2.59, 4.49, 25.32], [-0.15, 5.76, 25.5], [-0.03, 5.93, 27.24], [-4.15, -1.66, 27.86], [-1.61, 6.23, 27.93], [-1.92, -0.03, 27.34], [-2.48, -1.28, 28.35], [-1.38, 2.25, 52.89], [-6.32, 2.24, 51.47], [-0.01, 0.0, 51.41], [-2.69, 4.49, 51.18], [-3.83, 6.74, 51.07], [-1.26, 2.25, 49.21], [-5.23, 4.49, 49.3], [0.0, 8.98, 47.23], [-6.47, 2.25, 47.23], [-3.88, 6.74, 47.23], [-2.59, 4.49, 47.23], [-1.29, 2.25, 45.2], [-5.18, 4.49, 45.2], [-6.47, 2.25, 43.17], [0.0, 8.98, 43.17], [-2.59, 4.49, 43.17], [-3.88, 6.74, 43.17], [-1.29, 2.25, 41.14], [-5.18, 4.49, 41.14], [0.0, 8.98, 39.12], [-6.47, 2.25, 39.12], [-3.88, 6.74, 39.12], [-2.59, 4.49, 39.12], [-1.29, 2.25, 37.09], [-5.18, 4.49, 37.09], [-6.47, 2.25, 35.06], [0.0, 8.98, 35.06], [-2.59, 4.49, 35.06], [-3.88, 6.74, 35.06], [-1.17, 2.18, 33.02], [-5.3, 4.41, 33.02], [0.01, 8.98, 30.62], [-6.26, 2.41, 30.72], [-4.06, 6.57, 31.12], [-2.59, 4.49, 31.94], [-2.59, 4.49, 29.13], [-1.38, 6.74, 52.89], [-6.32, -2.24, 51.47], [-0.01, 4.49, 51.41], [-2.69, 0.0, 51.18], [-3.83, 2.25, 51.07], [-1.26, 6.74, 49.21], [-5.23, 0.0, 49.3], [0.0, 4.49, 47.23], [-6.47, -2.24, 47.23], [-3.88, 2.25, 47.23], [-2.59, 0.0, 47.23], [-1.29, 6.74, 45.2], [-5.18, 0.0, 45.2], [-6.47, -2.24, 43.17], [0.0, 4.49, 43.17], [-2.59, 0.0, 43.17], [-3.88, 2.25, 43.17], [-1.29, 6.74, 41.14], [-5.18, 0.0, 41.14], [0.0, 4.49, 39.12], [-6.47, -2.24, 39.12], [-3.88, 2.25, 39.12], [-2.59, 0.0, 39.12], [-1.29, 6.74, 37.09], [-5.18, 0.0, 37.09], [-6.47, -2.24, 35.06], [0.0, 4.49, 35.06], [-2.59, 0.0, 35.06], [-3.88, 2.25, 35.06], [-1.3, 6.88, 33.02], [-5.18, -0.0, 33.08], [-0.06, 4.7, 31.12], [-6.74, -2.15, 30.72], [-3.67, 2.18, 31.12], [-2.55, -0.29, 30.73], [-5.18, -0.0, 29.34]], "largest_force_eV_per_A": 0.04}, "notes_on_the_results": {"warnings": ["Alone, the slab of SrAgP has states deep in its gap, as a face that isn't fully reconstructed does. Its bare levels, the dipole and the work may therefore be far from a real surface's, and so may the line-up where the crystals hardly bond.", "The joined cell has next to no gap in r²SCAN, so the offsets depend on how the states there are filled.", "The joined cell has rearranged, moving an atom of Sr in SrAgP by 2.6 Å, and another search could end elsewhere."]}, "run_times": ["structure search with the learned potential PET-MAD and D3 (177 atoms): 567 s on 16 vCPUs (AMD EPYC).", "r²SCAN+rVV10 potentials and edges of a bulk crystal in our DFT code, 2 runs (6 to 14 atoms): 4 to 6 s each on 16 vCPUs (AMD EPYC).", "HSE06 band edges of a bulk crystal in our DFT code, 2 runs (6 to 14 atoms): 11 to 20 s each on 16 vCPUs (AMD EPYC, Intel Xeon).", "r²SCAN+rVV10 relaxation of a slab in our DFT code, 7 runs (72 to 177 atoms): 40 to 1,209 s each on 16 vCPUs (AMD EPYC, Intel Xeon).", "r²SCAN+rVV10 single point of a slab in our DFT code, 6 runs (72 to 177 atoms): 60 to 916 s each on 16 vCPUs (AMD EPYC).", "r²SCAN+rVV10 single point of a slab in our DFT code (72 atoms): 287 s on 16 vCPUs (AMD EPYC)."]}